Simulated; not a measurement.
{"formula": "Li8N2Po", "space_group": "I4_1md", "property": "band gap", "method": {"name": "HSE06, without phonons or spin–orbit coupling, but for the values that name the coupling", "program": "dft", "known_error": "We have no test against measurement on compounds of Po or At, and in our tests on 56 of Tl, Pb or Bi, HSE06 without spin–orbit coupling missed the measured gap by 0.5 eV on average, and was usually too wide."}, "notes": ["The change that spin–orbit coupling makes to the gap is from HSE06 made self-consistent with it.", "In our tests on 16 gaps under 4 eV, HSE06 with the coupling was 0.2 eV narrower than measured on average, and it can be 1 eV narrower in an ionic crystal.", "The remaining notes are on the crystal's structure and ground state.", "Nearly all the compounds of Po from which the hull is built are copies of like elements' compounds, so a missing competing phase is likelier than usual."], "values": {"band_gap_eV": 2.75, "gap_type": "direct", "valence_top_at": "Γ", "conduction_bottom_at": "Γ", "least_direct_gap_eV": 2.75, "band_gap_with_spin_orbit_eV": 2.44, "least_direct_gap_with_spin_orbit_eV": 2.44}, "structure": {"cell": {"a": 7.234, "c": 10.31}, "sites": [["Li", "4a", 0, 0, 0], ["Li", "4a", 0, 0, 0.4163], ["Li", "8b", 0, 0.1543, 0.1812], ["Li", "16c", 0.1852, 0.25, 0.5439], ["N", "8b", 0, 0.2695, 0.3733], ["Po", "4a", 0, 0, 0.7278]], "relaxed_in": "r²SCAN", "starting_structure": "a guess, made by putting other elements into another crystal's structure, with its cell estimated from like compounds, by learned potentials and a fit to DFT's volumes"}, "ground_state": {"method": "r²SCAN", "program": "dft", "energy_above_hull_meV_per_atom": 0, "band_gap_eV": 2.47, "band_gap_with_spin_orbit_eV": 2.26, "magnetic_order": "none"}, "run_times": {"this_property": ["HSE06 single point with band energies (22 atoms, 75 k-points, bands at 5 k-points): 2.4 min on 16 vCPUs (Intel Xeon).", "HSE06 single point (22 atoms, 16 k-points): 24 s on 16 vCPUs (Intel Xeon).", "HSE06+SOC single point (22 atoms, 16 k-points): 1.8 min on 16 vCPUs (Intel Xeon).", "Together these used 74 vCPU-minutes."]}}